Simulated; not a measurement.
{"material": "P2₁3 CoSi(110) on Fm-3m Cs₂PbCl₆(110)", "family": "metals on semiconductors and insulators", "design": {"substrate": "Cs2PbCl6", "film": "CoSi", "fit": 1}, "method": "One abrupt interface between two stoichiometric slabs in vacuum, at 0 K, with the film strained to the substrate. Indices are on the axes of each space group's standard setting. Each crystal was relaxed beforehand in r²SCAN+rVV10 in VASP. The learned potential PET-MAD ranked its faces and endings, and with D3 chose the arrangement, and but for magnetic metals and some other magnets set the film's thinning and inner displacements and each slab's far face, which DFT holds as they are. r²SCAN+rVV10 in our DFT code (PAW, 480 eV, dipole correction) relaxed up to 6 Å on each side of the interface, and the same atoms of each slab alone, for up to three pairs of endings. The values are those of the pair with the highest work of separation less the cost of its two cuts, which is the potential's less what the bare slabs gain in DFT. Band edges are those of the unstrained bulk crystals in HSE06, plus any spin–orbit shift from r²SCAN in VASP, lined up by the atoms' potentials in each slab's middle, and followed to the interface along any field there.", "check_against_measurements": {"summary": "The barriers were compared with published measurements on 249 pairs, whatever face was measured and with a pair's two barriers related by its measured gap, and were 0.45 eV off for electrons and 0.53 for holes (root mean square), with the largest misses on wide gaps. Their differences between two substrates under one metal beat predicting none, though for electrons only narrowly without the gaps of over 5 eV, but those between two metals on one substrate didn't: they were 0.44 eV off against 0.38, though 70% of those measured at 0.2 eV or more had the right sign. The works were compared with those of 62 pairs, mostly from liquid drops on ceramics or glass and then raised by 28% (the median by which the solid metals' calculated surface energies exceed their liquids' measured surface tensions), and were 0.76 J/m² too high on average, most of all on nitrides, SiC and diamond, and their differences were worse than predicting none (1.04 against 0.54 J/m²). The dipole is unchecked. Where two metals' barriers were calculated to differ by 0.65 eV or more, the measured difference was typically a third of that, so a ranking of metals is the calculation's, and may not hold in real contacts. The 25 electron barriers that were calculated at 0.6 eV or less, with 1.5 eV or more for holes, were 0.5 eV too low on average. About a fifth of the library was added after this comparison: most of its magnets, ordered alloys and semimetals, every crystal of over 24 atoms, and those with Pr, Nd or a noble gas. Eleven electron barriers with those metals, seven of them Cr's, were then 0.77 eV off, or 0.43 without Cr on BN, which was 2.2 eV too low. Three more were stopped unfinished.", "properties": {"electron barrier": {"bar": "missed, with an error in a change of substrate of 0.63 eV, against a bar of 0.40 and 1.31 for predicting no change", "least_change_taken_as_resolved": "0.65 eV"}, "hole barrier": {"bar": "missed, with an error in a change of substrate of 0.80 eV, against a bar of 0.40 and 1.71 for predicting no change", "least_change_taken_as_resolved": "0.8 eV"}}, "failed": {"a barrier's change between two metals on one substrate": "an error of 0.44 eV, against a bar of 0.40 and 0.38 for predicting no change", "work of separation": "an error in a change of 1.04 J/m², against a bar of 0.45 and 0.54 for predicting no change"}}, "known_limit": "Against measurements of liquid metals on crystals with a gap, this method's works of separation did worse than predicting no change. They are those of ideal, clean faces, and can be many times the measured ones, above all on diamond, SiC and nitrides. Our DFT code often warns that a k-mesh, which is shifted off Γ, lacks the crystal's symmetry. For 107 bulk crystals with that warning, the HSE06 gaps were within 0.1 eV of VASP's. Its effect on the slabs is untested.", "warnings": ["Nothing tests how far the two crystals would react in time, or whether this interface could be grown. Other faces, endings or oxygen contents can give very different values."], "caution": "Some of these results are doubtful; see the notes after them.", "substrate": {"formula": "Cs2PbCl6", "space_group": "Fm-3m", "lattice_lengths_A": [10.377, 10.377, 10.377], "face": "(110)", "cells_in_the_ending": 1, "outer_planes_before_relaxing": "Cl₂, Cs₂PbCl₂ at 1.8 Å (the cut goes through a plane of Cl₄, and leaves it partly filled, with Cl₂)", "on_the_relaxed_bare_face": "each element's outermost atom lies at a depth of 0.0 Å for Cl, 1.7 Å for Pb and 1.8 Å for Cs", "hse06_gap_eV": 2.42, "r2scan_rvv10_gap_without_spin_orbit_coupling_eV": 1.59, "spin_orbit_coupling_included": true, "bare_ionisation_energy_eV": 8.33, "bare_electron_affinity_eV": 5.9}, "film": {"formula": "CoSi", "space_group": "P2_13", "lattice_lengths_A": [4.376, 4.376, 4.376], "face": "(110)", "cells_in_the_ending": 1, "outer_planes_before_relaxing": "Si, CoSi at 0.6 Å, Co₂ at 1.4 Å, CoSi at 2.1 Å", "on_the_relaxed_bare_face": "each element's outermost atom lies at a depth of 0.0 Å for Si and 0.6 Å for Co", "note": "The lattice lengths are the unstrained crystal's, and the bare levels the strained film's.", "bare_work_function_eV": 5.01}, "fit": "3 cells of CoSi(110) on 1 of Cs₂PbCl₆(110), with [1-11] along [1-10], in 76.1 Å² and 141 atoms; the film is strained by −3.2% and −3.2% in the plane and +2.8% along its normal", "values": {"electron_barrier_eV": 0.13, "hole_barrier_eV": 2.29, "work_of_separation_J_per_m2": 0.86, "shortest_distance_across_A": 2.11, "interface_dipole_eV": -1.03}, "standard_errors": {"electron_barrier_eV": 0.2, "hole_barrier_eV": 0.2, "interface_dipole_eV": 0.2}, "definitions": {"electron_barrier_eV": "The substrate's conduction edge less the Fermi level.", "hole_barrier_eV": "The Fermi level less the substrate's valence edge.", "work_of_separation_J_per_m2": "The energy to part the interface into two relaxed slabs, with the film still strained.", "shortest_distance_across_A": "The shortest distance between an atom of the substrate and one of the film.", "interface_dipole_eV": "How far joining raises the film's levels against the substrate's, from where a common vacuum level puts them.", "standard_errors": "Rough allowances for tied endings, a field in a slab, charge in r²SCAN's bands or a semimetal's gap on the k-mesh. They aren't statistical, and leave out the method's own error."}, "search": ["the learned potential PET-MAD, with D3's dispersion, relaxed 32 placings, and has a work of separation of 0.90 J/m² for this one", "Cs₂PbCl₆ ends, before relaxing and in one cell of its face, in Cl₂, Cs₂PbCl₂ at 1.8 Å (the cut goes through a plane of Cl₄, and leaves it partly filled, with Cl₂)", "CoSi ends, before relaxing and in one cell of its face, in Si, CoSi at 0.6 Å, Co₂ at 1.4 Å, CoSi at 2.1 Å", "CoSi is chiral, and the search may have laid it in either hand"], "other_endings": [], "bonding": "shortest distance across 2.11 Å (Si–Cl, the film's atom first); contacts within 1.17 times their covalent radii and 0.7 Å of both atoms' shortest: Si–Cl 3.9 per nm² at 2.11–2.20 Å, Co–Cl 1.3 per nm² at 2.37 Å", "structure": {"cell_A": [[7.337, 0.0, 0.0], [0.0, 10.377, 0.0], [0.0, 0.0, 46.08]], "symbols": "Cl Cl Cs Cs Pb Cl Cl Cl Cl Cl Cl Cs Cs Pb Cl Cl Cl Cl Cl Cl Cs Cs Pb Cl Cl Cl Cl Cl Cl Cs Cs Pb Cl Cl Cl Cl Cl Cl Cs Cs Pb Cl Cl Cl Cl Si Co Si Co Co Co Si Si Si Co Si Co Co Co Si Si Si Co Si Co Co Co Si Si Si Co Si Co Co Co Si Si Si Co Si Co Co Co Si Si Si Co Si Co Co Co Si Si Si Co Si Co Co Co Si Si Si Co Si Co Co Co Si Si Si Co Si Co Co Co Si Si Si Co Si Co Co Co Si Si Si Co Si Co Co Co Si Si Si Co Si Co Co Co Si Si", "substrate_atoms": 45, "positions_from_the_learned_potential_A": [[5.48, 10.38, 6.74], [1.84, 10.37, 6.74], [3.67, 2.47, 8.58], [3.67, 7.9, 8.58], [7.33, 10.37, 8.44], [7.33, 7.83, 8.51], [7.33, 2.54, 8.52], [1.77, 10.37, 10.3], [5.56, 10.37, 10.3], [1.89, 5.19, 10.35], [5.44, 5.19, 10.34], [0.0, 7.78, 12.17], [0.0, 2.59, 12.17], [3.67, 5.19, 12.17], [3.67, 2.64, 12.17], [3.67, 7.73, 12.17], [5.47, 5.19, 13.97], [1.87, 5.19, 13.97], [5.54, 0.0, 14.04], [1.8, 0.0, 14.04], [3.67, 2.59, 15.84], [3.67, 7.78, 15.84], [0.0, 0.0, 15.84], [0.0, 7.83, 15.84], [0.0, 2.54, 15.84], [1.8, 0.0, 17.64], [5.54, 0.0, 17.64], [1.87, 5.19, 17.71], [5.47, 5.19, 17.71], [7.33, 7.81, 19.49], [0.02, 2.57, 19.38], [3.67, 5.19, 19.52], [3.67, 2.62, 19.55], [3.65, 7.74, 19.6], [5.5, 5.18, 21.41], [1.87, 5.14, 21.44], [5.41, 10.33, 21.41], [1.89, 0.05, 21.54], [3.77, 2.67, 23.0], [3.62, 7.76, 23.11], [7.28, 0.1, 23.25], [7.32, 7.92, 23.8], [6.77, 3.62, 25.17], [1.91, 1.01, 25.47], [5.35, 0.61, 25.78], [6.94, 5.72, 39.34], [2.83, 0.86, 38.74], [2.05, 2.93, 38.82], [2.88, 4.89, 38.1], [0.37, 4.1, 37.9], [3.86, 2.7, 37.17], [1.21, 6.15, 37.35], [2.11, 1.31, 36.63], [2.08, 3.91, 36.27], [0.38, 2.56, 35.64], [6.99, 4.65, 35.68], [0.39, 6.66, 34.99], [2.82, 2.36, 34.73], [1.4, 4.44, 34.09], [3.63, 4.44, 34.07], [6.99, 3.04, 33.5], [6.99, 5.64, 33.1], [2.83, 0.84, 32.5], [2.09, 2.93, 32.52], [2.84, 4.94, 31.86], [0.38, 4.08, 31.6], [3.86, 2.7, 30.97], [1.17, 6.18, 30.92], [2.11, 1.3, 30.33], [2.09, 3.91, 29.96], [0.38, 2.58, 29.38], [6.95, 4.68, 29.27], [0.4, 6.66, 28.7], [2.76, 2.36, 28.5], [1.4, 4.43, 27.89], [3.63, 4.39, 27.77], [6.95, 3.12, 27.22], [2.05, 9.18, 39.34], [5.28, 4.32, 38.74], [4.49, 6.39, 38.82], [5.32, 8.35, 38.1], [2.82, 7.56, 37.9], [6.31, 6.16, 37.17], [3.65, 9.61, 37.35], [4.55, 4.77, 36.63], [4.52, 7.37, 36.27], [2.82, 6.02, 35.64], [2.1, 8.11, 35.68], [2.84, 10.12, 34.99], [5.27, 5.81, 34.73], [3.85, 7.9, 34.09], [6.07, 7.9, 34.07], [2.1, 6.5, 33.5], [2.1, 9.1, 33.1], [5.28, 4.3, 32.5], [4.54, 6.39, 32.52], [5.29, 8.4, 31.85], [2.82, 7.54, 31.62], [6.3, 6.16, 30.96], [3.61, 9.63, 30.93], [4.55, 4.75, 30.33], [4.54, 7.36, 29.97], [2.82, 6.04, 29.43], [2.05, 8.13, 29.26], [2.82, 10.12, 28.74], [5.21, 5.82, 28.49], [3.85, 7.85, 27.85], [6.08, 7.86, 27.76], [2.17, 6.45, 27.25], [4.49, 2.27, 39.34], [0.39, 7.78, 38.74], [6.94, 9.85, 38.82], [0.43, 1.43, 38.1], [5.26, 0.64, 37.9], [1.42, 9.62, 37.17], [6.1, 2.69, 37.35], [7.0, 8.22, 36.63], [6.97, 0.45, 36.27], [5.27, 9.48, 35.64], [4.54, 1.19, 35.68], [5.28, 3.2, 34.99], [0.38, 9.27, 34.73], [6.3, 0.98, 34.09], [1.18, 0.98, 34.07], [4.55, 9.96, 33.5], [4.55, 2.18, 33.1], [0.39, 7.76, 32.5], [6.99, 9.85, 32.52], [0.39, 1.48, 31.86], [5.27, 0.62, 31.6], [1.4, 9.62, 30.96], [6.07, 2.72, 30.91], [7.0, 8.22, 30.32], [6.98, 0.47, 29.94], [5.26, 9.49, 29.4], [4.51, 1.22, 29.26], [5.28, 3.21, 28.71], [0.32, 9.3, 28.48], [6.37, 1.03, 27.81], [1.26, 0.9, 27.56], [4.46, 9.85, 27.33]], "relaxed_positions_A": [[5.48, 10.38, 6.74], [1.84, 10.37, 6.74], [3.67, 2.47, 8.58], [3.67, 7.9, 8.58], [7.33, 10.37, 8.44], [7.33, 7.83, 8.51], [7.33, 2.54, 8.52], [1.77, 10.37, 10.3], [5.56, 10.37, 10.3], [1.89, 5.19, 10.35], [5.44, 5.19, 10.34], [0.0, 7.78, 12.17], [0.0, 2.59, 12.17], [3.67, 5.19, 12.17], [3.67, 2.64, 12.17], [3.67, 7.73, 12.17], [5.47, 5.19, 13.97], [1.87, 5.19, 13.97], [5.54, 0.0, 14.04], [1.8, 0.0, 14.04], [3.67, 2.59, 15.84], [3.67, 7.78, 15.84], [0.0, 0.0, 15.84], [0.0, 7.83, 15.84], [0.0, 2.54, 15.84], [1.8, 0.0, 17.64], [5.54, 0.0, 17.64], [1.87, 5.19, 17.71], [5.47, 5.19, 17.71], [7.32, 7.79, 19.52], [-0.0, 2.59, 19.38], [3.67, 5.18, 19.54], [3.67, 2.59, 19.52], [3.64, 7.75, 19.6], [5.51, 5.17, 21.45], [1.83, 5.13, 21.46], [5.37, 10.32, 21.34], [1.84, 0.03, 21.49], [3.72, 2.64, 22.94], [3.61, 7.78, 23.1], [7.22, 0.2, 23.19], [7.27, 8.05, 23.81], [6.65, 3.63, 25.13], [1.89, 0.95, 25.41], [5.32, 0.61, 25.75], [6.95, 5.72, 39.38], [2.85, 0.86, 38.78], [2.06, 2.93, 38.86], [2.89, 4.89, 38.14], [0.39, 4.1, 37.94], [3.88, 2.7, 37.21], [1.22, 6.15, 37.4], [2.12, 1.3, 36.67], [2.09, 3.91, 36.31], [0.4, 2.56, 35.68], [7.01, 4.64, 35.73], [0.41, 6.66, 35.03], [2.84, 2.35, 34.78], [1.42, 4.43, 34.14], [3.64, 4.44, 34.11], [7.01, 3.04, 33.54], [7.01, 5.64, 33.15], [2.84, 0.83, 32.51], [2.1, 2.93, 32.55], [2.85, 4.94, 31.89], [0.38, 4.07, 31.61], [3.87, 2.71, 30.98], [1.19, 6.17, 30.93], [2.11, 1.31, 30.35], [2.11, 3.91, 29.97], [0.38, 2.58, 29.35], [6.97, 4.69, 29.3], [0.41, 6.65, 28.66], [2.76, 2.34, 28.5], [1.4, 4.42, 27.88], [3.63, 4.38, 27.75], [6.99, 3.16, 27.18], [2.06, 9.18, 39.38], [5.29, 4.32, 38.78], [4.51, 6.39, 38.86], [5.34, 8.35, 38.14], [2.84, 7.55, 37.94], [6.32, 6.16, 37.21], [3.67, 9.61, 37.4], [4.57, 4.76, 36.67], [4.54, 7.37, 36.31], [2.84, 6.02, 35.68], [2.12, 8.1, 35.73], [2.85, 10.12, 35.03], [5.29, 5.81, 34.78], [3.87, 7.89, 34.14], [6.09, 7.9, 34.11], [2.12, 6.5, 33.54], [2.12, 9.1, 33.15], [5.29, 4.29, 32.52], [4.55, 6.39, 32.55], [5.31, 8.4, 31.89], [2.83, 7.53, 31.62], [6.31, 6.17, 30.97], [3.64, 9.62, 30.94], [4.57, 4.76, 30.35], [4.57, 7.37, 29.98], [2.84, 6.04, 29.41], [2.05, 8.13, 29.29], [2.82, 10.12, 28.71], [5.21, 5.81, 28.48], [3.86, 7.84, 27.86], [6.1, 7.85, 27.71], [2.19, 6.44, 27.2], [4.51, 2.26, 39.38], [0.4, 7.78, 38.78], [6.96, 9.85, 38.86], [0.45, 1.43, 38.14], [5.28, 0.64, 37.94], [1.43, 9.62, 37.21], [6.12, 2.69, 37.4], [7.01, 8.22, 36.67], [6.99, 0.45, 36.31], [5.29, 9.48, 35.68], [4.56, 1.19, 35.73], [5.3, 3.2, 35.03], [0.4, 9.27, 34.78], [6.31, 0.98, 34.14], [1.2, 0.98, 34.11], [4.56, 9.96, 33.54], [4.56, 2.18, 33.15], [0.4, 7.76, 32.51], [6.99, 9.85, 32.55], [0.41, 1.47, 31.89], [5.28, 0.62, 31.61], [1.42, 9.62, 30.96], [6.08, 2.7, 30.92], [7.01, 8.22, 30.33], [7.0, 0.47, 29.95], [5.27, 9.51, 29.35], [4.53, 1.23, 29.28], [5.3, 3.2, 28.7], [0.31, 9.29, 28.47], [6.41, 1.04, 27.81], [1.29, 0.91, 27.52], [4.45, 9.83, 27.29]], "largest_force_eV_per_A": 0.022}, "notes_on_the_results": {"warnings": ["Cs₂PbCl₆'s bare levels, and so the dipole, are those of its partly filled plane, and may be far from a real surface's. So may the line-up, where the crystals hardly bond.", "The Fermi level has reached r²SCAN's own conduction band, whose carriers hold it back, so the barriers are less sure. The edges are read just behind the relaxed atoms.", "The joined cell has rearranged, moving an atom of Cl in Cs₂PbCl₆ by 2.3 Å, and another search could end elsewhere.", "The crystals have begun to react or mix, and the values include that. These atoms have lost at least half of their shortest bonds to their own crystal, and are bonded to the other: 1 Cl of Cs₂PbCl₆ (from Pb to Si)."]}, "run_times": ["structure search with the learned potential PET-MAD and D3 (141 atoms): 468 s on 16 vCPUs (AMD EPYC).", "r²SCAN+rVV10 potentials and edges of a bulk crystal in our DFT code (9 atoms): 6 s on 16 vCPUs (AMD EPYC).", "HSE06 band edges of a bulk crystal in our DFT code (9 atoms): 17 s on 16 vCPUs (Intel Xeon).", "r²SCAN+rVV10 relaxation of a slab in our DFT code, 3 runs (45 to 141 atoms): 24 to 399 s each on 16 vCPUs (AMD EPYC, Intel Xeon).", "r²SCAN+rVV10 single point of a slab in our DFT code, 3 runs (45 to 141 atoms): 46 to 367 s each on 16 vCPUs (AMD EPYC)."]}